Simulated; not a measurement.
{"formula": "CmCoH6", "space_group": "R-3m", "property": "orbital make-up of the electronic states", "method": {"name": "r²SCAN, with Löwdin's projections of the states", "program": "our DFT code", "known_error": "In our tests on 61 crystals, our DFT code and VASP agreed within 0.05 eV on a centre and 1 point on a share nine times in ten, but another choice of orbitals often changes a share by 10 to 60% of itself, and typically moves a centre by 0.1 eV, or by 0.3 for an early metal's d and 0.7 for a metal's p."}, "notes": ["Our DFT code projects the states on free atoms' orbitals, made orthogonal by Löwdin's method, and our own script averages over energy, so counts and shares are approximate.", "A shell's centre is the mean energy of the middle 80% of its filled states, over all its element's atoms, and its marks are the means around their 10% and 90% points. Its count includes its share of the bonds, so a formally empty shell has one too.", "Energies are from the valence-band top, and states are counted down to −12 eV, or −17 for Cm 6d. A shell may have gaps between its marks, so its centre is a mean and needn't be a level. Weight in a distant band can pull a mark far out, and the centre too.", "In reality the 5f states of Cm are much changed by spin–orbit coupling and by correlation, which are left out, so their figures are only a rough guide.", "The shares of the highest filled and the lowest empty state are means over any states that are degenerate with them. Those within 0.3 eV can differ, since a flatter band nearby can outweigh that state.", "The rest of the states lies in shells that aren't named, such as most elements' outer s, or in no orbital, as between the atoms. Most metals' empty p shells aren't projected on, so their neighbours' counts and shares take in part of that weight.", "The d shell of Cm is wide enough to take in part of the neighbours' states, so its weight in the filled states can be too high.", "The remaining notes are on the crystal's structure and ground state.", "Nearly all the compounds of Cm from which the hull is built are copies of like elements' compounds, so a missing competing phase is likelier than usual.", "The gap in r²SCAN is typically 20 to 30% too narrow, by our tests.", "With spin–orbit coupling a gap in r²SCAN is usually too narrow, so it needn't be nearer the real one than the gap without.", "r²SCAN can choose the wrong magnetic order, or give one to a crystal that really has none."], "caution": "The crystal's structure or ground state is in some doubt; see the notes after the results.", "structure": {"cell": {"a": 4.378, "c": 11.18}, "sites": [["Cm", "3a", 0, 0, 0], ["Co", "3b", 0, 0, 0.5], ["H", "18h", 0.1671, 0.8329, 0.241]], "relaxed_in": "r²SCAN", "starting_structure": "a guess, made by putting other elements into another crystal's structure, with its cell estimated from like compounds, by learned potentials and a fit to DFT's volumes"}, "values": {"filled_shells": {"Cm 6d": {"electrons_per_atom": 1.9, "centre_eV": -3.79, "lower_mark_eV": -6.3, "upper_mark_eV": -1.6}, "Cm 5f": {"electrons_per_atom": 7.1, "centre_eV": -2.74, "lower_mark_eV": -3.4, "upper_mark_eV": -2.1}, "Co 3d": {"electrons_per_atom": 7.9, "centre_eV": -1.67, "lower_mark_eV": -4.4, "upper_mark_eV": -0.9}, "H 1s": {"electrons_per_atom": 1.1, "centre_eV": -3.94, "lower_mark_eV": -6.9, "upper_mark_eV": -1.7}}, "shares_within_0.3_eV_of_the_valence_band_top_percent": {"H 1s": 68, "Cm 5f": 16, "Co 3d": 10, "Cm 6d": 3, "the rest": 3}, "shares_within_0.3_eV_of_the_conduction_band_bottom_percent": {"Co 3d": 55, "Cm 6d": 34, "H 1s": 10, "the rest": 1}, "shares_of_the_highest_filled_state_percent": {"H 1s": 80, "Cm 5f": 16, "the rest": 4}, "shares_of_the_lowest_empty_state_percent": {"Co 3d": 62, "Cm 6d": 32, "H 1s": 6}, "other_spins_edge_below_the_valence_band_top_eV": 0.81, "other_spins_edge_above_the_conduction_band_bottom_eV": 0.4, "top_and_bottom_have_opposite_spins": false}, "ground_state": {"method": "r²SCAN", "program": "our DFT code", "energy_above_hull_meV_per_atom": 0, "magnetic_order": "ferromagnetic", "kind_of_order_is_decided_in_this_method": false}, "notes_on_the_results": {"notes": ["The remaining notes are on the crystal's structure and ground state.", "The magnetic order is undecided, since the lowest states are too close to rank with confidence.", "The gap depends on the order: in r²SCAN and on the same k-points, another state, with opposed spins and no net moment, has a gap that is 0.67 eV wider."]}, "run_times": {"this_property": ["Our DFT code, r²SCAN single point with density of states (8 atoms, 7×7×7 k-mesh, 16×16×16 k-mesh for the density of states, spin-polarised): 6 s on 16 vCPUs (AMD EPYC)."]}}